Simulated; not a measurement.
{"formula": "La4Mg7Si6", "space_group": "C2/m", "property": "orbital make-up of the electronic states", "method": {"name": "r²SCAN, with Löwdin's projections of the states", "program": "our DFT code", "known_error": "In our tests on 61 crystals, our DFT code and VASP agreed within 0.05 eV on a centre and 1 point on a share nine times in ten, but another choice of orbitals often changes a share by 10 to 60% of itself, and typically moves a centre by 0.1 eV, or by 0.3 for an early metal's d and 0.7 for a metal's p."}, "notes": ["Our DFT code projects the states on free atoms' orbitals, made orthogonal by Löwdin's method, and our own script averages over energy, so counts and shares are approximate.", "A shell's centre is the mean energy of the middle 80% of its filled states, over all its element's atoms, and its marks are the means around their 10% and 90% points. Its count includes its share of the bonds, so a formally empty shell has one too.", "Energies are from the Fermi level, and states are counted down to −12 eV, or −17 for La 5d and Si 3p. A shell may have gaps between its marks, so its centre is a mean and needn't be a level. Weight in a distant band can pull a mark far out, and the centre too.", "Densities of states are of both spins, and are converged to about 5%, except beside narrow peaks and in dips. Those at the Fermi level are averaged over about 0.1 eV, so beside a steep edge they take in its tail.", "The rest of the states lies in shells that aren't named, such as most elements' outer s, or in no orbital, as between the atoms. Most metals' empty p shells aren't projected on, so their neighbours' counts and shares take in part of that weight.", "The d shell of La is wide enough to take in part of the neighbours' states, so its weight in the filled states and at the Fermi level can be too high.", "The f shell of La is empty in the free atom, so its count is mixed in from other states, and its weight in the filled states and at the Fermi level depends much on the projection."], "caution": "The crystal's structure or ground state is in some doubt; see the notes after the results.", "values": {"filled_shells": {"La 5d": {"electrons_per_atom": 2.4, "centre_eV": -2.32, "lower_mark_eV": -6.5, "upper_mark_eV": -0.4}, "La 4f": {"electrons_per_atom": 0.2, "centre_eV": -1.56, "lower_mark_eV": -4.1, "upper_mark_eV": -0.3}, "Si 3p": {"electrons_per_atom": 3.7, "centre_eV": -2.21, "lower_mark_eV": -4.0, "upper_mark_eV": -1.1}}, "states_at_the_fermi_level_per_eV_per_atom": 0.35, "mean_states_per_eV_per_atom_in_ranges_from_the_fermi_level": {"−1.5 to 0 eV": 0.38, "−0.3 to 0 eV": 0.3, "0 to 0.3 eV": 0.37, "0 to 1.5 eV": 0.5}, "shares_at_the_fermi_level_percent": {"La 5d": 59, "Si 3p": 18, "La 4f": 5, "the rest": 18}, "states_at_the_fermi_level_per_eV_per_atom_of_its_element": {"La 5d": 0.87, "La 4f": 0.071, "Si 3p": 0.18}}, "structure": {"cell": {"a": 16.803, "b": 4.447, "c": 12.591, "beta": 122.2}, "sites": [["La", "4i", 0.1301, 0, 0.3405], ["La", "4i", 0.2334, 0, 0.1111], ["Mg", "2a", 0, 0, 0], ["Mg", "4i", 0.1885, 0, 0.6565], ["Mg", "4i", 0.4416, 0, 0.1073], ["Mg", "4i", 0.4615, 0, 0.3625], ["Si", "4i", 0.1052, 0, 0.8087], ["Si", "4i", 0.352, 0, 0.4702], ["Si", "4i", 0.3808, 0, 0.8526]], "relaxed_in": "r²SCAN", "starting_structure": "a guess, made by putting other elements into another crystal's structure, and relaxing or resizing it with learned potentials"}, "ground_state": {"method": "r²SCAN", "program": "our DFT code", "energy_above_hull_meV_per_atom": 8, "magnetic_order": "ferromagnetic", "kind_of_order_is_decided_in_this_method": false}, "notes_on_the_results": {"notes": ["Within 1.5 eV of the Fermi level the density of states, per eV and atom and averaged over about 0.1 eV, is highest (0.88) at the lower end of that range. Within 1.5 eV of the Fermi level it is lowest (0.14) at −0.55 eV.", "The remaining notes are on the crystal's structure and ground state.", "The magnetic order is undecided, since a rougher run with opposed spins, which are slight within the atomic spheres, ended near or below parallel spins and wasn't followed up. DFT often gives a metal weak moments that the real one lacks, so this one's may not be real."]}, "run_times": {"this_property": ["Our DFT code, r²SCAN single point with density of states (17 atoms, 9×9×9 k-mesh, 16×16×16 k-mesh for the density of states, spin-polarised): 10 min on 16 vCPUs (AMD EPYC)."]}}